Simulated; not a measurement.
{"property": "local vibrational modes of a defect", "host": "monoclinic ZrO₂", "formula": "ZrO2", "defect": "Ti on a site of Zr paired with an interstitial O", "symbol": "Ti_Zr–O_i", "charge": "+1", "space_group_of_the_host": "P2_1/c", "series": ["Local modes of an interstitial O paired with another defect, in monoclinic ZrO₂", "Local modes of Ti_Zr–O_i in monoclinic ZrO₂, by charge", "Local modes of Ti_Zr–O_i(+1) across hosts"], "method": "Every value is calculated by DFT, and not measured, in the plane-wave PAW program VASP 6.6.1, and is in the meta-GGA r²SCAN unless it's under another method's name. The cell has 72 sites, on the lattice of r²SCAN in our DFT code, with one mean-value k-point, a cutoff of 500 eV and the PAW files O_GW_new, Ti_sv_GW and Zr_sv_GW. Its charge has a uniform background, and its forces no correction for that. Each run began with a rough one in PBEsol, from neutral atoms, whose mismatch in charge can set off a BRMIX warning there. The form and spin that it starts from were the lowest at this charge in HSE06, in a search of many sites, shapes and spins in our DFT code, on an earlier build, in which this charge is stable for some Fermi levels. That leaves out states whose carrier spreads into the host's bands. Such a search misses a lower form in about 4% of cases. r²SCAN relaxed that start, and moved the light atom (O#1) by ±0.02 Å along three axes. The other force constants began as the perfect supercell's in r²SCAN, with guessed springs for new bonds. Those that a local mode needs were then calculated, by further moves along it, until at least 95% of it lay along calculated moves. That analysis is by our own code. To compare methods, the screened hybrid HSE06 and the GGAs PBEsol and RPBE were each set to relax the defect in that cell, and to move it there along the highest of those modes, up to three (only the highest of a degenerate set), allowing for a small change in their shape. All keep that one lattice. Each method's own would change its values. There is no dispersion term, spin–orbit coupling, temperature or zero-point expansion of the lattice.", "lab_check": "For modes of heavier atoms, r²SCAN passed a check against 45 measured lines in semiconductors, with none in an oxide. It found no mode for one. Its harmonic values of the rest were 2.0% off on average and 9% at worst, and its changes between defects in one host were 8% off, with the right sign in 269 of the 270 that were over 3%. HSE06 was about 2% off, and PBEsol and RPBE 3 to 4% too low. Over both H and heavier atoms, 45 isotope shifts were 4.6% off. Most of the measured lines were read in abstracts, reviews and tables, and no mode in a gap of the host's bands was among them.", "known_error": "In 95 defects in oxides, nitrides and other crystals with wide gaps, a cell of about twice this size changed local modes by 0.5% on average and 2.6% at most, but for one that relaxed otherwise. A 2×2×2 k-mesh changed those of about 120 defects by 0.2% on average and 3% at most. Harder PAW files at 950 eV changed 115 defects' modes by 0.5% on average and 7% at most. Moving every atom changed three defects' by at most 0.2%. A mode near a band's edge can count as local in one cell and not in another, and one can be missed if it's weakly localised, above all in a gap, or if it lies mostly on a displaced neighbour. Under 1,000 cm⁻¹ HSE06's values, which come from its forces, are now and then rough. ", "definitions": "A local mode here lies outside the perfect crystal's phonon bands (over 1% above their top, or in a gap and 2.5% clear of them), and has at least 30% of its kinetic energy on the light atoms and their neighbours. The defect's other atoms may have modes of their own, which are given apart, and only where they were calculated and lie over 2% above the bands. The point group is that of the atoms within about 3 Å of the defect, to 0.05 Å. Modes that it makes degenerate are given as one, at their mean, since the cell's shape and its k-points can split them, and can lower the point group too. Wavenumbers are harmonic unless they're called anharmonic, and are for each element's commonest isotope. Whether a mode shows in infrared absorption or Raman scattering isn't calculated. A light atom's force constants and own wavenumbers are with every other atom held, along its three principal axes, and aren't lines of a spectrum. Its quartiles are those of the wavenumbers among which its kinetic energy along that axis is shared once all atoms move. Inside the host's bands these are rough, since they rest mostly on the perfect crystal's force constants, and are no sharp lines. A small v is a vacancy.", "structure_in_r²SCAN": {"shape": "One Ti lies on a 7-fold site of Zr, with 7 O at 1.87 to 2.34 Å. One O lies between the sites, with 1 O at 1.37 Å and 3 Zr at 2.19 to 2.78 Å. Those two atoms are 3.00 Å apart.", "point_group": "C1", "atoms_Å": {"O#1": "0.000 0.000 0.000", "O#2": "0.233 -1.246 -0.532", "Zr#3": "1.745 0.385 -1.270", "Zr#4": "-1.684 0.669 1.847", "Zr#5": "1.224 -1.981 1.511", "Ti#6": "-1.436 -2.510 -0.803", "O#7": "0.044 1.577 -1.636"}, "largest_force_left_eV/Å": 0.008}, "electrons_in_r²SCAN": {"net_spin_μB": 1, "moments_in_the_atoms'_spheres_μB": {"O#1": 0.47, "O#2": 0.18, "O#7": 0.16}, "least_gap_within_one_spin_at_the_k_point_eV": 1.4, "energies_of_other_net_spins_above_it_unrelaxed_eV": {"3 μB": 3.7}}, "top_of_the_host's_phonon_bands_in_r²SCAN": "806 cm⁻¹, from the force constants of a perfect cell of 144 sites. Those lack the long-range field of the longest longitudinal optical waves, which may lie higher, or in a gap. Without that field a gap among the optical bands can also close, and a mode in it then isn't listed.", "local_modes": [{"r²SCAN_wavenumber_cm⁻¹": 987, "degeneracy": 1, "lies": "22% above the host's phonon bands", "motion": "It mainly stretches O#2–O#1.", "shares_of_its_kinetic_energy": {"O#2": 0.52, "O#1": 0.47}, "moves_for_a_longest_of_1": {"O#1": "-0.17 0.86 0.38", "O#2": "0.04 -0.92 -0.38"}, "changes_of_bonds_with_those_moves": {"O#1–O#2": 1.94, "O#1–Zr#3": 0.22, "O#1–Zr#4": -0.6, "O#1–Zr#5": 0.5}, "isotopes_in_r²SCAN": [{"change": "¹⁸O in place of ¹⁶O at O#1", "wavenumber_cm⁻¹": 961, "shift_cm⁻¹": -25.8}, {"change": "¹⁸O in place of ¹⁶O at O#2", "wavenumber_cm⁻¹": 958, "shift_cm⁻¹": -28.6}], "by_method_cm⁻¹": {"r²SCAN": 987, "HSE06": 1138, "PBEsol": 979, "RPBE": 941}, "methods'_range_as_%_of_their_mean": 19.5}], "light_atoms_in_r²SCAN": [{"atom": "O#1", "neighbours_Å": {"O#2": 1.375, "Zr#3": 2.192, "Zr#4": 2.588, "Zr#5": 2.776}, "principal_axes": [{"axis": "0.21 -0.89 -0.39", "force_constant_eV/Å²": 28.7, "own_wavenumber_cm⁻¹": 699, "quartiles_cm⁻¹": [180, 460, 990]}, {"axis": "0.82 0.38 -0.43", "force_constant_eV/Å²": 13.6, "own_wavenumber_cm⁻¹": 481, "quartiles_cm⁻¹": [410, 500, 540]}, {"axis": "-0.53 0.23 -0.81", "force_constant_eV/Å²": 4.73, "own_wavenumber_cm⁻¹": 284, "quartiles_cm⁻¹": [160, 220, 340]}]}], "bonds_by_method_Å": {"O#1–O#2": {"r²SCAN": 1.375, "HSE06": 1.331, "PBEsol": 1.377, "RPBE": 1.395}}, "host_crystal": {"primitive_cell_Å": ["5.1534 0.0000 -0.0098", "0.0000 5.2249 0.0000", "-0.8617 0.0000 5.2606"], "supercell_matrices": {"72 sites": [[-1, 1, 1], [-1, -1, 1], [1, 0, 2]]}}, "run_times": ["r²SCAN relaxation, force constants and local modes, in VASP, in the small cell (73 atoms): 2,780 s on 16 vCPUs (Intel Xeon).", "HSE06 relaxation and displacements, in VASP, in the small cell (73 atoms): 4,652 s on 32 vCPUs (Intel Xeon).", "PBEsol relaxation and displacements, in VASP, in the small cell (73 atoms): 1,116 s on 16 vCPUs (AMD EPYC).", "RPBE relaxation and displacements, in VASP, in the small cell (73 atoms): 975 s on 16 vCPUs (AMD EPYC).", "r²SCAN single point at another spin, in VASP, in the small cell (73 atoms): 194 s on 16 vCPUs (AMD EPYC)."]}